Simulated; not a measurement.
{"formula": "Ca2Cu7Ga3", "space_group": "P2/m", "property": "orbital make-up of the electronic states", "method": {"name": "r²SCAN, with Löwdin's projections of the states", "program": "our DFT code", "known_error": "In our tests on 61 crystals, our DFT code and VASP agreed within 0.05 eV on a centre and 1 point on a share nine times in ten, but another choice of orbitals often changes a share by 10 to 60% of itself, and typically moves a centre by 0.1 eV, or by 0.3 for an early metal's d and 0.7 for a metal's p."}, "notes": ["Our DFT code projects the states on free atoms' orbitals, made orthogonal by Löwdin's method, and our own script averages over energy, so counts and shares are approximate.", "A shell's centre is the mean energy of the middle 80% of its filled states, over all its element's atoms, and its marks are the means around their 10% and 90% points. Its count includes its share of the bonds, so a formally empty shell has one too.", "Energies are from the Fermi level, and states are counted down to −12 eV, or −17 for Ga 4s and Ga 4p. A shell may have gaps between its marks, so its centre is a mean and needn't be a level. Weight in a distant band can pull a mark far out, and the centre too.", "Densities of states are of both spins, and are converged to about 5%, except beside narrow peaks and in dips. Those at the Fermi level are averaged over about 0.1 eV, so beside a steep edge they take in its tail.", "The rest of the states lies in shells that aren't named, such as most elements' outer s, or in no orbital, as between the atoms. Most metals' empty p shells aren't projected on, so their neighbours' counts and shares take in part of that weight.", "The empty d shell of Ca is projected on for the shares, and not for the counts.", "The d shell of Ca is wide enough to take in part of the neighbours' states, so its weight at the Fermi level can be too high."], "values": {"filled_shells": {"Cu 3d": {"electrons_per_atom": 9.8, "centre_eV": -3.2, "lower_mark_eV": -4.2, "upper_mark_eV": -2.2}, "Ga 4s": {"electrons_per_atom": 1.3, "centre_eV": -6.8, "lower_mark_eV": -9.4, "upper_mark_eV": -1.6}, "Ga 4p": {"electrons_per_atom": 2.9, "centre_eV": -3.15, "lower_mark_eV": -6.8, "upper_mark_eV": -0.4}}, "states_at_the_fermi_level_per_eV_per_atom": 0.43, "mean_states_per_eV_per_atom_in_ranges_from_the_fermi_level": {"−1.5 to 0 eV": 0.41, "−0.3 to 0 eV": 0.43, "0 to 0.3 eV": 0.38, "0 to 1.5 eV": 0.32}, "shares_at_the_fermi_level_percent": {"Ga 4p": 35, "Ca 3d": 18, "Cu 3d": 16, "Ga 4s": 3, "the rest": 28}, "states_at_the_fermi_level_per_eV_per_atom_of_its_element": {"Ca 3d": 0.46, "Cu 3d": 0.12, "Ga 4s": 0.056, "Ga 4p": 0.61}}, "structure": {"cell": {"a": 5.162, "b": 4.066, "c": 8.887, "beta": 90.52}, "sites": [["Ca", "2m", 0.2487, 0, 0.2478], ["Cu", "1b", 0, 0.5, 0], ["Cu", "1e", 0.5, 0.5, 0], ["Cu", "1f", 0, 0.5, 0.5], ["Cu", "2m", 0.2486, 0, 0.5835], ["Cu", "2m", 0.2513, 0, 0.9177], ["Ga", "1h", 0.5, 0.5, 0.5], ["Ga", "2n", 0.2397, 0.5, 0.7553]], "relaxed_in": "r²SCAN", "starting_structure": "a guess, made by putting other elements into another crystal's structure, and relaxing or resizing it with learned potentials"}, "ground_state": {"method": "r²SCAN", "program": "our DFT code", "energy_above_hull_meV_per_atom": 0, "magnetic_order": "none"}, "notes_on_the_results": {"notes": ["Within 1.5 eV of the Fermi level the density of states, per eV and atom and averaged over about 0.1 eV, is highest (0.44) at −0.65 eV. Within 1.5 eV of the Fermi level it is lowest (0.25) at +1.40 eV."]}, "run_times": {"this_property": ["Our DFT code, r²SCAN single point with density of states, 2 runs (12 atoms, 252 k-points, 1,664-point k-mesh for the density of states): 53 to 58 s each on 16 vCPUs (AMD EPYC).", "Of these, the runs added for the analysis of the shells (methods run: r²SCAN) used 15 vCPU-minutes.", "Of these, the runs added for the analysis of the Fermi level (methods run: r²SCAN) used 14 vCPU-minutes.", "A calculation may also rest on runs that weren't added for it."]}}